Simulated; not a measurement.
{"formula": "Hf3Ti2Ir3", "space_group": "P6_3/mcm", "property": "magnetic ground state among collinear orders", "method": {"name": "r²SCAN", "program": "dft", "known_error": "On metals with no moment on V to Ni or in an f shell in our tests, it told rightly whether a magnet has a net moment or is an antiferromagnet in 4 of 7, gave moments to 7 of 18 that have no magnetic order, and made weak magnets' moments several times too large. Its competing phases and elements may have used any of our builds. Put on one zero, their energies agreed within 0.13 meV per atom in nine of ten, but about one magnetic run in fifty ended in another state."}, "notes": ["The moments are spins alone, and a site's is that within a sphere whose radius is about 0.4 of its atom's shortest bond.", "The values with spin–orbit coupling rest on a further run, with no atom moved and the spins started along c. All the others leave it out."], "caution": "Some of these results are doubtful; see the notes after them.", "values": {"magnetic_order": "antiferromagnetic", "kind_of_order_is_decided_in_this_method": false, "net_moment_μB_per_formula_unit": 0.0, "site_moments_μB": {"Ti": [0.25, -0.25]}, "with_spin_orbit": {"sizes_of_spin_moments_μB": {"Ti": 0.24}}, "without_it_on_the_same_k_points": {"sizes_of_spin_moments_μB": {"Ti": 0.24}}, "list_of_orders": [{"order": "the ground state's order (spins opposed in all of the Ti–Ti pairs at 4.53 Å)", "energy_meV_per_magnetic_atom": -3.8}, {"order": "spins opposed in 2/3 of the Ti–Ti pairs at 4.53 Å", "energy_meV_per_magnetic_atom": -1.5}, {"order": "spins opposed in 1/3 of the Ti–Ti pairs at 4.53 Å", "energy_meV_per_magnetic_atom": -0.8}, {"order": "parallel spins", "energy_meV_per_magnetic_atom": 0}]}, "structure": {"cell": {"a": 7.85, "c": 5.236}, "sites": [["Hf", "6g", 0.2445, 0, 0.25], ["Ti", "4d", "1/3", "2/3", 0], ["Ir", "6g", 0.5963, 0, 0.25]], "relaxed_in": "r²SCAN", "starting_structure": "a guess, made by putting other elements into another crystal's structure, and relaxing or resizing it with learned potentials"}, "ground_state": {"method": "r²SCAN", "program": "dft", "energy_above_hull_meV_per_atom": 0}, "notes_on_the_results": {"notes": ["By their coarse meshes of k-points, the list's energies can be several meV off.", "The magnetic order is undecided, since the lowest states are too close to rank with confidence. One of them has a net moment of 1.0 μB per formula unit, and the values are for another. Spins are parallel out to 2.62 Å, and opposed in all of the Ti–Ti pairs at 4.53 Å and in 3/4 at 5.23 Å. The spins form alternating (100) layers, 2.3 to 4.5 Å apart. DFT often gives a metal weak moments that the real one lacks, so this one's may not be real.", "This is the lowest state found from 14 collinear starts. The list's distances and energies, per Ti, are from rougher runs with fewer k-points, on the structure relaxed from parallel spins. With the full k-points, and relaxed only where that promised a gain, this state lies 2.0 meV per Ti below parallel spins. Relaxing this order promised next to no gain, so its structure is the one to which the parallel start relaxed. The list leaves out the state without moments, which lies at +3.1."]}}